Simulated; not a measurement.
{"material": "Im-3m Ta(110) on R3m BaTiO₃(11-20)", "family": "metals on semiconductors and insulators", "design": {"substrate": "BaTiO3 R3m", "film": "Ta", "fit": 1}, "method": "One abrupt interface between two stoichiometric slabs in vacuum, at 0 K, with the film strained to the substrate. Indices are on the axes of each space group's standard setting. Each crystal was relaxed beforehand in r²SCAN+rVV10 in VASP. The learned potential PET-MAD ranked its faces and endings, and with D3 chose the arrangement, and but for magnetic metals and some other magnets set the film's thinning and inner displacements and each slab's far face, which DFT holds as they are. r²SCAN+rVV10 in our DFT code (PAW, 480 eV, dipole correction) relaxed up to 6 Å on each side of the interface, and the same atoms of each slab alone, for up to three pairs of endings. The values are those of the pair with the highest work of separation less the cost of its two cuts, which is the potential's less what the bare slabs gain in DFT. Band edges are those of the unstrained bulk crystals in HSE06, plus any spin–orbit shift from r²SCAN in VASP, lined up by the atoms' potentials in each slab's middle, and followed to the interface along any field there.", "check_against_measurements": {"summary": "The barriers were compared with published measurements on 249 pairs, whatever face was measured and with a pair's two barriers related by its measured gap, and were 0.45 eV off for electrons and 0.53 for holes (root mean square), with the largest misses on wide gaps. Their differences between two substrates under one metal beat predicting none, though for electrons only narrowly without the gaps of over 5 eV, but those between two metals on one substrate didn't: they were 0.44 eV off against 0.38, though 70% of those measured at 0.2 eV or more had the right sign. The works were compared with those of 62 pairs, mostly from liquid drops on ceramics or glass and then raised by 28% (the median by which the solid metals' calculated surface energies exceed their liquids' measured surface tensions), and were 0.76 J/m² too high on average, most of all on nitrides, SiC and diamond, and their differences were worse than predicting none (1.04 against 0.54 J/m²). The dipole is unchecked. Where two metals' barriers were calculated to differ by 0.65 eV or more, the measured difference was typically a third of that, so a ranking of metals is the calculation's, and may not hold in real contacts. The 25 electron barriers that were calculated at 0.6 eV or less, with 1.5 eV or more for holes, were 0.5 eV too low on average. About a fifth of the library was added after this comparison: most of its magnets, ordered alloys and semimetals, every crystal of over 24 atoms, and those with Pr, Nd or a noble gas. Eleven electron barriers with those metals, seven of them Cr's, were then 0.77 eV off, or 0.43 without Cr on BN, which was 2.2 eV too low. Three more were stopped unfinished.", "properties": {"electron barrier": {"bar": "missed, with an error in a change of substrate of 0.63 eV, against a bar of 0.40 and 1.31 for predicting no change", "least_change_taken_as_resolved": "0.65 eV"}, "hole barrier": {"bar": "missed, with an error in a change of substrate of 0.80 eV, against a bar of 0.40 and 1.71 for predicting no change", "least_change_taken_as_resolved": "0.8 eV"}}, "failed": {"a barrier's change between two metals on one substrate": "an error of 0.44 eV, against a bar of 0.40 and 0.38 for predicting no change", "work of separation": "an error in a change of 1.04 J/m², against a bar of 0.45 and 0.54 for predicting no change"}}, "known_limit": "Against measurements of liquid metals on crystals with a gap, this method's works of separation did worse than predicting no change. They are those of ideal, clean faces, and can be many times the measured ones, above all on diamond, SiC and nitrides.", "warnings": ["Nothing tests how far the two crystals would react in time, or whether this interface could be grown. Other faces, endings or oxygen contents can give very different values."], "caution": "Some of these results are doubtful; see the notes after them.", "substrate": {"formula": "BaTiO3", "space_group": "R3m", "lattice_lengths_A": [5.654, 5.654, 6.944], "face": "(11-20)", "cells_in_the_ending": 1, "outer_planes_before_relaxing": "O, BaTiO at 1.4 Å, O₂ at 2.8 Å (the cut goes through a plane of O₂, and leaves it partly filled, with O)", "on_the_relaxed_bare_face": "each element's outermost atom lies at a depth of 0.0 Å for O, 1.0 Å for Ba and 1.2 Å for Ti", "hse06_gap_eV": 3.67, "r2scan_rvv10_gap_without_spin_orbit_coupling_eV": 2.6, "spin_orbit_coupling_included": true, "bare_ionisation_energy_eV": 7.01, "bare_electron_affinity_eV": 3.34}, "film": {"formula": "Ta", "space_group": "Im-3m", "lattice_lengths_A": [3.294, 3.294, 3.294], "face": "(110)", "cells_in_the_ending": 1, "outer_planes_before_relaxing": "Ta, Ta at 2.3 Å", "note": "The lattice lengths are the unstrained crystal's, and the bare levels the strained film's.", "bare_work_function_eV": 4.97}, "fit": "6 cells of Ta(110) on 2 of BaTiO₃(11-20), with [1-1-1] along [1-102], in 45.3 Å² and 100 atoms; the film is strained by −0.6% and −0.9% in the plane and +0.9% along its normal", "values": {"electron_barrier_eV": 0.25, "hole_barrier_eV": 3.42, "work_of_separation_J_per_m2": 2.2, "shortest_distance_across_A": 2.08, "interface_dipole_eV": 1.39}, "standard_errors": {"electron_barrier_eV": 0.2, "hole_barrier_eV": 0.2, "interface_dipole_eV": 0.2}, "definitions": {"electron_barrier_eV": "The substrate's conduction edge less the Fermi level.", "hole_barrier_eV": "The Fermi level less the substrate's valence edge.", "work_of_separation_J_per_m2": "The energy to part the interface into two relaxed slabs, with the film still strained.", "shortest_distance_across_A": "The shortest distance between an atom of the substrate and one of the film.", "interface_dipole_eV": "How far joining raises the film's levels against the substrate's, from where a common vacuum level puts them.", "standard_errors": "Rough allowances for tied endings, a field in a slab, charge in r²SCAN's bands or a semimetal's gap on the k-mesh. They aren't statistical, and leave out the method's own error."}, "search": ["the learned potential PET-MAD, with D3's dispersion, relaxed 32 placings, and has a work of separation of 2.28 J/m² for this one", "BaTiO₃ ends, before relaxing and in one cell of its face, in O, BaTiO at 1.4 Å, O₂ at 2.8 Å (the cut goes through a plane of O₂, and leaves it partly filled, with O)"], "other_endings": [], "bonding": "shortest distance across 2.08 Å (Ta–O, the film's atom first); contacts within 1.17 times their covalent radii and 0.7 Å of both atoms' shortest: Ta–O 17.6 per nm² at 2.08–2.50 Å, Ta–Ti 2.2 per nm² at 2.96 Å, Ta–Ba 2.2 per nm² at 3.46 Å", "structure": {"cell_A": [[0.015, 5.664, 0.0], [-8.003, 0.0, 0.0], [0.0, 0.0, 44.8]], "symbols": "O Ba Ti O O O Ba Ti O O O Ba Ti O O O Ba Ti O O O Ba Ti O O O Ba Ti O O O Ba Ti O O O Ba Ti O O O Ba Ti O O O Ba Ti O O O Ba Ti O O O Ba Ti O O O Ba Ti O O O Ba Ti O O Ta Ta Ta Ta Ta Ta Ta Ta Ta Ta Ta Ta Ta Ta Ta Ta Ta Ta Ta Ta Ta Ta Ta Ta Ta Ta Ta Ta Ta Ta", "substrate_atoms": 70, "positions_from_the_learned_potential_A": [[-2.03, 4.23, 7.26], [-0.0, 5.64, 8.29], [-2.0, 3.03, 8.51], [-0.04, 2.67, 8.43], [-2.03, 4.16, 9.92], [-2.04, 1.24, 9.77], [0.0, 2.82, 11.29], [-1.94, 0.08, 11.23], [-0.06, 5.61, 11.23], [-2.04, 1.34, 12.65], [-2.03, 4.17, 12.69], [0.01, 5.66, 14.08], [-1.95, 2.89, 14.08], [-0.06, 2.77, 14.08], [-2.03, 4.17, 15.48], [-2.04, 1.34, 15.51], [0.0, 2.83, 16.91], [-1.96, 0.05, 16.91], [-0.05, 5.6, 16.91], [-2.04, 1.34, 18.3], [-2.03, 4.17, 18.34], [0.01, 5.66, 19.74], [-1.95, 2.89, 19.74], [-0.06, 2.77, 19.74], [-2.01, 4.21, 21.18], [-2.02, 1.37, 21.23], [0.0, 2.8, 22.51], [-2.04, 5.63, 22.52], [-0.01, 5.62, 22.62], [-2.12, 1.38, 24.12], [-2.1, 4.21, 24.05], [-0.01, 5.62, 25.23], [-1.82, 2.77, 25.35], [-0.0, 2.75, 25.3], [-1.9, 4.04, 26.93], [-6.03, 4.23, 7.26], [-4.01, 5.64, 8.29], [-6.0, 3.03, 8.51], [-4.04, 2.67, 8.43], [-6.03, 4.16, 9.92], [-6.05, 1.24, 9.77], [-4.0, 2.82, 11.29], [-5.95, 0.08, 11.23], [-4.06, 5.61, 11.23], [-6.04, 1.34, 12.65], [-6.03, 4.17, 12.69], [-3.99, 5.66, 14.08], [-5.96, 2.89, 14.08], [-4.06, 2.77, 14.08], [-6.03, 4.17, 15.48], [-6.04, 1.34, 15.51], [-4.0, 2.83, 16.91], [-5.96, 0.05, 16.91], [-4.05, 5.6, 16.91], [-6.04, 1.34, 18.3], [-6.03, 4.17, 18.34], [-3.99, 5.66, 19.74], [-5.96, 2.89, 19.74], [-4.06, 2.77, 19.74], [-6.02, 4.21, 21.18], [-6.03, 1.37, 21.23], [-4.0, 2.79, 22.53], [-5.99, 5.63, 22.53], [-4.01, 5.62, 22.57], [-5.93, 1.38, 24.14], [-5.94, 4.19, 24.06], [-3.99, 5.58, 25.33], [-6.04, 2.79, 25.38], [-4.24, 2.72, 26.21], [-6.38, 4.42, 26.91], [-2.83, 2.22, 37.54], [-4.17, 1.27, 35.32], [-2.83, 2.22, 32.94], [-4.15, 1.28, 30.55], [-2.83, 2.3, 28.05], [-5.5, 3.16, 37.54], [-6.84, 2.22, 35.32], [-5.5, 3.16, 32.94], [-6.82, 2.22, 30.61], [-5.43, 3.02, 28.19], [-0.16, 4.1, 37.54], [-1.5, 3.16, 35.32], [-0.16, 4.11, 32.94], [-1.5, 3.17, 30.57], [-0.15, 4.08, 28.2], [-2.83, 5.05, 37.54], [-4.16, 4.11, 35.32], [-2.83, 5.05, 32.94], [-4.18, 4.1, 30.57], [-2.82, 5.18, 28.43], [-5.51, 0.33, 37.54], [-6.83, 5.05, 35.32], [-5.51, 0.33, 32.94], [-6.83, 5.05, 30.57], [-5.6, 0.2, 28.28], [-0.17, 1.27, 37.54], [-1.51, 0.33, 35.32], [-0.17, 1.27, 32.94], [-1.5, 0.33, 30.62], [-0.17, 1.33, 28.47]], "relaxed_positions_A": [[-2.03, 4.23, 7.26], [-0.0, 5.64, 8.29], [-2.0, 3.03, 8.51], [-0.04, 2.67, 8.43], [-2.03, 4.16, 9.92], [-2.04, 1.24, 9.77], [0.0, 2.82, 11.29], [-1.94, 0.08, 11.23], [-0.06, 5.61, 11.23], [-2.04, 1.34, 12.65], [-2.03, 4.17, 12.69], [0.01, 5.66, 14.08], [-1.95, 2.89, 14.08], [-0.06, 2.77, 14.08], [-2.03, 4.17, 15.48], [-2.04, 1.34, 15.51], [0.0, 2.83, 16.91], [-1.96, 0.05, 16.91], [-0.05, 5.6, 16.91], [-2.04, 1.34, 18.3], [-2.03, 4.17, 18.34], [0.01, 5.66, 19.74], [-1.95, 2.89, 19.74], [-0.06, 2.77, 19.74], [-2.01, 4.21, 21.18], [-2.02, 1.38, 21.23], [-0.0, 2.81, 22.51], [-2.03, 5.65, 22.52], [-0.01, 5.62, 22.64], [-2.11, 1.4, 24.12], [-2.12, 4.22, 24.07], [-0.01, 5.65, 25.26], [-1.84, 2.81, 25.34], [-0.01, 2.77, 25.32], [-1.89, 4.04, 26.94], [-6.03, 4.23, 7.26], [-4.01, 5.64, 8.29], [-6.0, 3.03, 8.51], [-4.04, 2.67, 8.43], [-6.03, 4.16, 9.92], [-6.05, 1.24, 9.77], [-4.0, 2.82, 11.29], [-5.95, 0.08, 11.23], [-4.06, 5.61, 11.23], [-6.04, 1.34, 12.65], [-6.03, 4.17, 12.69], [-3.99, 5.66, 14.08], [-5.96, 2.89, 14.08], [-4.06, 2.77, 14.08], [-6.03, 4.17, 15.48], [-6.04, 1.34, 15.51], [-4.0, 2.83, 16.91], [-5.96, 0.05, 16.91], [-4.05, 5.6, 16.91], [-6.04, 1.34, 18.3], [-6.03, 4.17, 18.34], [-3.99, 5.66, 19.74], [-5.96, 2.89, 19.74], [-4.06, 2.77, 19.74], [-6.02, 4.23, 21.18], [-6.04, 1.39, 21.23], [-4.0, 2.8, 22.52], [-5.98, 5.65, 22.51], [-4.02, 5.63, 22.56], [-5.93, 1.41, 24.14], [-5.93, 4.21, 24.08], [-3.99, 5.63, 25.33], [-6.03, 2.83, 25.36], [-4.26, 2.76, 26.16], [-6.38, 4.38, 26.95], [-2.82, 2.21, 37.56], [-4.16, 1.27, 35.33], [-2.82, 2.21, 32.95], [-4.13, 1.26, 30.57], [-2.76, 2.29, 28.11], [-5.49, 3.15, 37.56], [-6.82, 2.21, 35.33], [-5.49, 3.15, 32.95], [-6.8, 2.17, 30.63], [-5.4, 2.97, 28.21], [-0.15, 4.1, 37.56], [-1.49, 3.15, 35.33], [-0.15, 4.1, 32.95], [-1.47, 3.15, 30.6], [-0.11, 4.03, 28.24], [-2.81, 5.04, 37.56], [-4.15, 4.1, 35.33], [-2.81, 5.04, 32.95], [-4.15, 4.08, 30.63], [-2.82, 5.16, 28.43], [-5.49, 0.32, 37.56], [-6.82, 5.04, 35.33], [-5.49, 0.32, 32.95], [-6.81, 5.01, 30.61], [-5.55, 0.16, 28.33], [-0.16, 1.26, 37.56], [-1.49, 0.32, 35.33], [-0.16, 1.27, 32.95], [-1.47, 0.33, 30.64], [-0.14, 1.3, 28.46]], "largest_force_eV_per_A": 0.071}, "notes_on_the_results": {"warnings": ["BaTiO₃'s bare levels, and so the dipole, are those of its partly filled plane, and may be far from a real surface's. So may the line-up, where the crystals hardly bond.", "The Fermi level has reached r²SCAN's own conduction band, whose carriers hold it back, so the barriers are less sure. The edges are read just behind the relaxed atoms.", "The crystals have begun to react or mix, and the values include that. These atoms have lost at least half of their shortest bonds to their own crystal, and are bonded to the other: 1 O of BaTiO₃ (from Ti to Ta)."]}, "run_times": ["structure search with the learned potential PET-MAD and D3 (100 atoms): 286 s on 16 vCPUs (AMD EPYC).", "r²SCAN+rVV10 potentials and edges of a bulk crystal in our DFT code (5 atoms): 8 s on 16 vCPUs (Intel Xeon).", "HSE06 band edges of a bulk crystal in our DFT code (5 atoms): 6 s on 16 vCPUs (AMD EPYC).", "r²SCAN+rVV10 relaxation of a slab in our DFT code, 3 runs (30 to 100 atoms): 51 to 278 s each on 16 vCPUs (AMD EPYC, Intel Xeon).", "r²SCAN+rVV10 single point of a slab in our DFT code, 3 runs (30 to 100 atoms): 37 to 241 s each on 16 vCPUs (AMD EPYC)."]}